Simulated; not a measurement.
{"formula": "HfMoAs4", "space_group": "Cm", "property": "orbital make-up of the electronic states", "method": {"name": "r²SCAN, with Löwdin's projections of the states", "program": "our DFT code", "known_error": "In our tests on 61 crystals, our DFT code and VASP agreed within 0.05 eV on a centre and 1 point on a share nine times in ten, but another choice of orbitals often changes a share by 10 to 60% of itself, and typically moves a centre by 0.1 eV, or by 0.3 for an early metal's d and 0.7 for a metal's p."}, "notes": ["Our DFT code projects the states on free atoms' orbitals, made orthogonal by Löwdin's method, and our own script averages over energy, so counts and shares are approximate.", "A shell's centre is the mean energy of the middle 80% of its filled states, over all its element's atoms, and its marks are the means around their 10% and 90% points. Its count includes its share of the bonds, so a formally empty shell has one too.", "Energies are from the Fermi level, and states are counted down to −17 eV. A shell may have gaps between its marks, so its centre is a mean and needn't be a level. Weight in a distant band can pull a mark far out, and the centre too.", "Densities of states are of both spins, and are converged to about 5%, except beside narrow peaks and in dips. Those at the Fermi level are averaged over about 0.1 eV, so beside a steep edge they take in its tail.", "The rest of the states lies in shells that aren't named, such as most elements' outer s, or in no orbital, as between the atoms. Most metals' empty p shells aren't projected on, so their neighbours' counts and shares take in part of that weight.", "These states are calculated without spin–orbit coupling, which would split Hf 5d."], "caution": "The crystal's structure or ground state is in some doubt; see the notes after the results.", "structure": {"cell": {"a": 9.368, "b": 3.405, "c": 7.903, "beta": 119.11}, "sites": [["Hf", "2a", 0, 0, 0], ["Mo", "2a", 0.3138, 0, 0.3946], ["As", "2a", 0.0083, 0, 0.6559], ["As", "2a", 0.2894, 0, 0.7102], ["As", "2a", 0.5651, 0, 0.3084], ["As", "2a", 0.7617, 0, 0.11]], "relaxed_in": "r²SCAN", "starting_structure": "a guess, made by putting other elements into another crystal's structure, and relaxing or resizing it with learned potentials"}, "values": {"filled_shells": {"Hf 5d": {"electrons_per_atom": 3.1, "centre_eV": -2.99, "lower_mark_eV": null, "upper_mark_eV": -0.8}, "Mo 4d": {"electrons_per_atom": 5.3, "centre_eV": -2.94, "lower_mark_eV": -7.2, "upper_mark_eV": -1.1}, "As 4s": {"electrons_per_atom": 1.6, "centre_eV": -11.18, "lower_mark_eV": -13.2, "upper_mark_eV": -6.2}, "As 4p": {"electrons_per_atom": 3.4, "centre_eV": -3.49, "lower_mark_eV": -7.2, "upper_mark_eV": -1.2}}, "states_at_the_fermi_level_per_eV_per_atom": 0.021, "mean_states_per_eV_per_atom_in_ranges_from_the_fermi_level": {"−1.5 to 0 eV": 0.45, "−0.3 to 0 eV": 0.14, "0 to 0.3 eV": 0.058, "0 to 1.5 eV": 0.45}, "shares_at_the_fermi_level_percent": {"As 4p": 48, "Mo 4d": 24, "Hf 5d": 24, "As 4s": 2, "the rest": 2}, "states_at_the_fermi_level_per_eV_per_atom_of_its_element": {"Hf 5d": 0.031, "Mo 4d": 0.031, "As 4s": 0.001, "As 4p": 0.015}}, "ground_state": {"method": "r²SCAN", "program": "our DFT code", "energy_above_hull_meV_per_atom": 33, "magnetic_order": "none"}, "notes_on_the_results": {"notes": ["Part of Hf 5d lies far down, among the s bands, which pull its lower mark down to −9.6 eV, so that isn't given as a value.", "Within 1.5 eV of the Fermi level the density of states, per eV and atom and averaged over about 0.1 eV, is highest (0.75) at −1.15 eV. Within 1.5 eV of the Fermi level it is lowest (0.014) at +0.05 eV.", "The remaining notes are on the crystal's structure and ground state.", "The ground state's bands, in r²SCAN, touch or overlap only slightly, and that functional can close a real gap."]}, "run_times": {"this_property": ["Our DFT code, r²SCAN single point with density of states (6 atoms, 10×10×10 k-mesh, 21×21×21 k-mesh for the density of states): 2.2 min on 16 vCPUs (AMD EPYC)."]}}